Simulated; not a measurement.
{"material": "R-3m BaSiF₆(10-10) on P2₁3 RuGe(100)", "family": "junctions of semiconductors and insulators", "design": {"substrate": "RuGe", "film": "BaSiF6", "fit": 1}, "method": "One abrupt interface between two stoichiometric slabs in vacuum, at 0 K, with the film strained to the substrate. Indices are on the axes of each space group's standard setting. Each crystal was relaxed beforehand in r²SCAN+rVV10 in VASP. The learned potential PET-MAD ranked its faces and endings, and with D3 chose the arrangement, and but for magnetic metals and some other magnets set the film's thinning and inner displacements and each slab's far face, which DFT holds as they are. r²SCAN+rVV10 in our DFT code (PAW, 480 eV, dipole correction) relaxed up to 6 Å on each side of the interface, and the same atoms of each slab alone, for up to three pairs of endings. The values are those of the pair with the highest work of separation less the cost of its two cuts, which is the potential's less what the bare slabs gain in DFT. Band edges are those of the unstrained bulk crystals in HSE06, plus any spin–orbit shift from r²SCAN in VASP, lined up by the atoms' potentials in each slab's middle, and followed to the interface along any field there.", "check_against_measurements": {"summary": "The valence offsets were compared with published measurements on 103 pairs, whatever face was measured, and the conduction offsets on 40, many of them derived from measured gaps. They were 0.91 and 0.93 eV off (root mean square). Half of the valence offsets were within 0.38 eV, but 19 missed by over 1 eV, and the worst by 3.9 eV. Sorted afterwards, those with a face that is said to be made neutral by a partly filled plane, or with a warning of a field, did no better than predicting no change, and those with a gap of over 6 eV were about 1.2 eV off. The work and the dipole are unchecked. About a fifth of the library was added after this comparison: most of its magnets, ordered alloys and semimetals, every crystal of over 24 atoms, and those with Pr, Nd or a noble gas.", "properties": {"valence offset": {"bar": "missed, with a mean error in a change of 0.92 eV, against a bar of 0.35 and 1.76 for predicting no change", "least_change_taken_as_resolved": "0.95 eV"}, "conduction offset": {"bar": "missed, with a mean error in a change of 0.70 eV, against a bar of 0.35 and 1.42 for predicting no change", "least_change_taken_as_resolved": "0.95 eV"}}}, "warnings": ["Nothing tests how far the two crystals would react in time, or whether this interface could be grown. Other faces, endings or oxygen contents can give very different values."], "caution": "Some of these results are doubtful; see the notes after them.", "substrate": {"formula": "RuGe", "space_group": "P2_13", "lattice_lengths_A": [4.843, 4.843, 4.843], "face": "(100)", "cells_in_the_ending": 1, "outer_planes_before_relaxing": "RuGe, RuGe at 1.1 Å, RuGe at 2.5 Å", "on_the_relaxed_bare_face": "each element's outermost atom lies at a depth of 0.0 Å for Ge and 0.1 Å for Ru", "hse06_gap_eV": 0.55, "r2scan_rvv10_gap_without_spin_orbit_coupling_eV": 0.19, "spin_orbit_coupling_included": true, "bare_ionisation_energy_eV": 4.89, "bare_electron_affinity_eV": 4.34}, "film": {"formula": "BaSiF6", "space_group": "R-3m", "lattice_lengths_A": [7.131, 7.131, 6.939], "face": "(10-10)", "cells_in_the_ending": 1, "outer_planes_before_relaxing": "F, F₂ at 0.7 Å, BaSi at 1.4 Å, F₃ at 2.1 Å", "on_the_relaxed_bare_face": "each element's outermost atom lies at a depth of 0.0 Å for F, 1.3 Å for Si and 1.5 Å for Ba", "note": "The lattice lengths are the unstrained crystal's, and the bare levels the strained film's.", "hse06_gap_eV": 10.32, "r2scan_rvv10_gap_without_spin_orbit_coupling_eV": 8.84, "spin_orbit_coupling_included": true, "bare_ionisation_energy_eV": 10.56, "bare_electron_affinity_eV": 0.25}, "fit": "1 cell of BaSiF₆(10-10) on 2 of RuGe(100), with [1-210] along [011], in 46.9 Å² and 152 atoms; the film is strained by −1.3% and −4.0% in the plane and +3.0% along its normal", "values": {"valence_offset_eV": -5.91, "conduction_offset_eV": 3.85, "work_of_separation_J_per_m2": 0.39, "shortest_distance_across_A": 2.27, "interface_dipole_eV": -0.24, "alignment": "straddling (type I), with the lower conduction edge in RuGe and the higher valence edge in RuGe"}, "standard_errors": {}, "definitions": {"valence_offset_eV": "The film's valence edge less the substrate's.", "conduction_offset_eV": "The film's conduction edge less the substrate's.", "work_of_separation_J_per_m2": "The energy to part the interface into two relaxed slabs, with the film still strained.", "shortest_distance_across_A": "The shortest distance between an atom of the substrate and one of the film.", "interface_dipole_eV": "How far joining raises the film's levels against the substrate's, from where a common vacuum level puts them."}, "search": ["the learned potential PET-MAD, with D3's dispersion, relaxed 64 placings, and has a work of separation of 0.48 J/m² for this one", "RuGe ends, before relaxing and in one cell of its face, in RuGe, RuGe at 1.1 Å, RuGe at 2.5 Å", "BaSiF₆ ends, before relaxing and in one cell of its face, in F, F₂ at 0.7 Å, BaSi at 1.4 Å, F₃ at 2.1 Å"], "other_endings": [], "bonding": "shortest distance across 2.27 Å (F–Ru, the film's atom first); contacts within 1.17 times their covalent radii and 0.7 Å of both atoms' shortest: F–Ru 2.1 per nm² at 2.27 Å, Ba–Ge 2.1 per nm² at 3.61 Å", "structure": {"cell_A": [[4.843, 4.843, 0.0], [-4.843, 4.843, 0.0], [0.0, 0.0, 57.6]], "symbols": "Ru Ge Ge Ru Ru Ge Ge Ru Ru Ge Ge Ru Ru Ge Ge Ru Ru Ge Ge Ru Ru Ge Ge Ru Ru Ge Ge Ru Ru Ge Ge Ru Ru Ge Ge Ru Ru Ge Ge Ru Ru Ge Ge Ru Ru Ge Ge Ru Ru Ge Ge Ru Ru Ge Ge Ru Ru Ge Ge Ru Ru Ge Ge Ru Ru Ge Ge Ru Ru Ge Ge Ru Ru Ge Ge Ru Ru Ge Ge Ru F F F Ba Si F F F F F F Ba Si F F F F F F Ba Si F F F F F F Ba Si F F F F F F Ba Si F F F F F F Ba Si F F F F F F Ba Si F F F F F F Ba Si F F F F F F Ba Si F F F", "substrate_atoms": 80, "positions_from_the_learned_potential_A": [[-3.27, 5.58, 6.7], [0.85, 3.15, 6.6], [-0.85, 5.59, 7.33], [-1.67, 7.95, 7.59], [0.63, 4.19, 8.91], [1.65, 1.68, 8.99], [3.21, 4.06, 9.86], [-0.61, 6.65, 10.02], [-3.04, 5.48, 11.25], [0.79, 3.21, 11.43], [-0.79, 5.63, 12.27], [3.04, 3.04, 12.44], [0.62, 4.22, 13.68], [1.63, 1.63, 13.85], [3.21, 4.05, 14.69], [-0.62, 6.64, 14.86], [-3.04, 5.46, 16.1], [0.79, 3.21, 16.27], [-0.79, 5.63, 17.11], [3.04, 3.04, 17.28], [0.62, 4.22, 18.52], [1.63, 1.63, 18.7], [3.21, 4.05, 19.53], [-0.62, 6.64, 19.7], [-3.04, 5.46, 20.95], [0.79, 3.21, 21.12], [-0.79, 5.63, 21.95], [3.04, 3.04, 22.13], [0.62, 4.22, 23.37], [1.63, 1.63, 23.54], [3.21, 4.06, 24.38], [-0.62, 6.63, 24.56], [-3.02, 5.47, 25.79], [0.78, 3.21, 25.95], [-0.75, 5.62, 26.83], [3.04, 3.09, 26.9], [0.74, 4.18, 28.21], [1.6, 1.66, 28.42], [3.23, 4.14, 29.2], [-0.83, 6.57, 29.12], [1.58, 5.58, 6.7], [0.85, 7.99, 6.6], [3.99, 5.59, 7.33], [-1.67, 3.1, 7.59], [0.63, 9.04, 8.91], [1.65, 6.52, 8.99], [-1.63, 4.06, 9.86], [-0.61, 1.8, 10.02], [1.81, 5.48, 11.25], [0.79, 8.06, 11.43], [-0.79, 0.79, 12.27], [-1.8, 3.04, 12.44], [0.62, 9.06, 13.68], [1.63, 6.47, 13.85], [-1.63, 4.05, 14.69], [-0.62, 1.8, 14.86], [1.8, 5.46, 16.1], [0.79, 8.06, 16.27], [-0.79, 0.79, 17.11], [-1.8, 3.04, 17.28], [0.62, 9.06, 18.52], [1.63, 6.47, 18.7], [-1.63, 4.05, 19.53], [-0.62, 1.8, 19.7], [1.8, 5.46, 20.95], [0.79, 8.06, 21.12], [-0.79, 0.79, 21.95], [-1.8, 3.04, 22.13], [0.62, 9.06, 23.37], [1.63, 6.47, 23.54], [-1.63, 4.05, 24.38], [-0.62, 1.79, 24.56], [1.8, 5.46, 25.79], [0.79, 8.05, 25.94], [4.06, 5.62, 26.84], [-1.81, 3.06, 26.92], [-4.13, 4.17, 28.19], [1.61, 6.51, 28.54], [-1.6, 4.15, 29.18], [-0.81, 1.74, 29.18], [0.03, 1.22, 51.0], [2.58, 6.7, 50.34], [-0.61, 3.52, 50.38], [-3.11, 4.38, 49.53], [-0.72, 1.99, 49.71], [0.85, 2.14, 49.0], [4.0, 5.28, 48.95], [0.71, 5.37, 48.75], [-1.38, 2.69, 48.27], [-1.54, 5.99, 48.2], [0.13, 7.64, 48.23], [2.38, 3.73, 47.44], [-0.0, 6.12, 47.47], [1.51, 6.29, 46.73], [-0.17, 4.63, 46.69], [-3.31, 4.59, 46.67], [-0.74, 6.88, 46.15], [4.14, 5.15, 46.01], [0.93, 1.99, 46.02], [-1.6, 2.86, 45.32], [-4.02, 5.3, 45.31], [-2.49, 5.46, 44.61], [0.72, 8.6, 44.6], [2.35, 3.8, 44.55], [0.1, 1.15, 43.94], [0.1, 4.33, 43.89], [1.72, 6.03, 43.89], [-0.8, 6.91, 43.19], [1.63, 4.49, 43.19], [3.16, 4.65, 42.49], [1.53, 2.95, 42.48], [-1.69, 2.99, 42.43], [0.91, 5.18, 41.82], [0.91, 8.36, 41.77], [-2.31, 5.22, 41.77], [0.01, 1.26, 41.07], [-2.41, 3.68, 41.07], [-0.88, 3.85, 40.37], [2.34, 6.99, 40.36], [-0.88, 7.03, 40.31], [-3.13, 4.38, 39.7], [1.71, 2.71, 39.65], [3.34, 4.42, 39.65], [0.82, 5.3, 38.95], [-1.6, 7.72, 38.95], [-0.07, 7.88, 38.25], [-1.7, 6.18, 38.25], [-0.08, 1.38, 38.19], [2.52, 3.57, 37.58], [2.52, 6.75, 37.53], [-0.7, 3.61, 37.53], [-3.22, 4.5, 36.88], [-0.79, 2.08, 36.84], [0.74, 2.22, 36.14], [3.93, 5.4, 36.1], [0.67, 5.26, 35.96], [-1.5, 2.81, 35.47], [-1.55, 5.88, 35.25], [0.14, 7.54, 35.51], [2.48, 3.65, 34.74], [0.02, 6.09, 34.65], [1.6, 6.24, 34.02], [-0.07, 4.62, 33.78], [-3.62, 4.57, 33.89], [-0.59, 6.94, 33.35], [3.92, 5.21, 32.98], [0.76, 2.03, 33.35], [-1.76, 3.01, 32.67], [-4.13, 5.39, 32.5], [-2.55, 5.6, 32.0], [0.65, 8.81, 31.63], [0.1, 1.49, 31.18]], "relaxed_positions_A": [[-3.27, 5.58, 6.7], [0.85, 3.15, 6.6], [-0.85, 5.59, 7.33], [-1.67, 7.95, 7.59], [0.63, 4.19, 8.91], [1.65, 1.68, 8.99], [3.21, 4.06, 9.86], [-0.61, 6.65, 10.02], [-3.04, 5.48, 11.25], [0.79, 3.21, 11.43], [-0.79, 5.63, 12.27], [3.04, 3.04, 12.44], [0.62, 4.22, 13.68], [1.63, 1.63, 13.85], [3.21, 4.05, 14.69], [-0.62, 6.64, 14.86], [-3.04, 5.46, 16.1], [0.79, 3.21, 16.27], [-0.79, 5.63, 17.11], [3.04, 3.04, 17.28], [0.62, 4.22, 18.52], [1.63, 1.63, 18.7], [3.21, 4.05, 19.53], [-0.62, 6.64, 19.7], [-3.04, 5.46, 20.95], [0.79, 3.21, 21.12], [-0.79, 5.63, 21.95], [3.04, 3.04, 22.13], [0.62, 4.22, 23.37], [1.63, 1.63, 23.54], [3.21, 4.07, 24.38], [-0.62, 6.65, 24.53], [-3.03, 5.47, 25.77], [0.77, 3.21, 25.96], [-0.79, 5.61, 26.81], [3.03, 3.08, 26.85], [0.74, 4.21, 28.2], [1.57, 1.74, 28.48], [3.26, 4.08, 29.16], [-0.85, 6.52, 29.09], [1.58, 5.58, 6.7], [0.85, 7.99, 6.6], [3.99, 5.59, 7.33], [-1.67, 3.1, 7.59], [0.63, 9.04, 8.91], [1.65, 6.52, 8.99], [-1.63, 4.06, 9.86], [-0.61, 1.8, 10.02], [1.81, 5.48, 11.25], [0.79, 8.06, 11.43], [-0.79, 0.79, 12.27], [-1.8, 3.04, 12.44], [0.62, 9.06, 13.68], [1.63, 6.47, 13.85], [-1.63, 4.05, 14.69], [-0.62, 1.8, 14.86], [1.8, 5.46, 16.1], [0.79, 8.06, 16.27], [-0.79, 0.79, 17.11], [-1.8, 3.04, 17.28], [0.62, 9.06, 18.52], [1.63, 6.47, 18.7], [-1.63, 4.05, 19.53], [-0.62, 1.8, 19.7], [1.8, 5.46, 20.95], [0.79, 8.06, 21.12], [-0.79, 0.79, 21.95], [-1.8, 3.04, 22.13], [0.62, 9.06, 23.37], [1.63, 6.47, 23.54], [-1.63, 4.05, 24.38], [-0.62, 1.8, 24.54], [1.79, 5.47, 25.77], [0.78, 8.05, 25.96], [4.03, 5.6, 26.83], [-1.81, 3.05, 26.89], [-4.1, 4.21, 28.18], [1.57, 6.58, 28.58], [-1.58, 4.1, 29.16], [-0.84, 1.68, 29.16], [-0.03, 1.23, 50.99], [2.52, 6.71, 50.33], [-0.67, 3.53, 50.37], [-3.17, 4.4, 49.52], [-0.78, 2.01, 49.7], [0.79, 2.15, 48.99], [3.94, 5.3, 48.94], [0.66, 5.38, 48.74], [-1.44, 2.7, 48.26], [-1.59, 6.0, 48.19], [0.07, 7.65, 48.22], [2.33, 3.74, 47.43], [-0.06, 6.14, 47.46], [1.45, 6.31, 46.72], [-0.23, 4.64, 46.68], [-3.36, 4.6, 46.66], [-0.8, 6.9, 46.14], [4.08, 5.16, 46.0], [0.87, 2.0, 46.01], [-1.66, 2.88, 45.31], [-4.08, 5.31, 45.3], [-2.55, 5.48, 44.6], [0.67, 8.62, 44.59], [2.29, 3.81, 44.54], [0.04, 1.16, 43.93], [0.04, 4.34, 43.88], [1.66, 6.04, 43.88], [-0.85, 6.93, 43.18], [1.57, 4.51, 43.18], [3.1, 4.67, 42.48], [1.47, 2.97, 42.47], [-1.75, 3.0, 42.42], [0.85, 5.2, 41.81], [0.85, 8.38, 41.76], [-2.37, 5.24, 41.76], [-0.05, 1.28, 41.06], [-2.47, 3.7, 41.06], [-0.94, 3.86, 40.36], [2.28, 7.0, 40.36], [-0.94, 7.04, 40.3], [-3.19, 4.39, 39.69], [1.65, 2.73, 39.64], [3.28, 4.43, 39.64], [0.76, 5.31, 38.94], [-1.66, 7.73, 38.94], [-0.13, 7.9, 38.24], [-1.76, 6.2, 38.24], [-0.13, 1.39, 38.19], [2.46, 3.58, 37.57], [2.46, 6.76, 37.52], [-0.76, 3.62, 37.52], [-3.28, 4.51, 36.82], [-0.85, 2.09, 36.82], [0.68, 2.23, 36.14], [3.87, 5.4, 36.11], [0.63, 5.28, 35.99], [-1.55, 2.81, 35.46], [-1.6, 5.91, 35.3], [0.09, 7.55, 35.54], [2.41, 3.66, 34.71], [-0.04, 6.11, 34.67], [1.53, 6.26, 34.03], [-0.15, 4.63, 33.83], [-3.66, 4.61, 33.98], [-0.67, 6.95, 33.39], [3.86, 5.24, 33.1], [0.68, 2.06, 33.41], [-1.83, 3.03, 32.6], [-4.21, 5.42, 32.58], [-2.64, 5.63, 32.07], [0.57, 8.82, 31.75], [-0.0, 1.48, 31.26]], "largest_force_eV_per_A": 0.034}, "notes_on_the_results": {"warnings": ["Alone, the slab of RuGe has states deep in its gap, as a face that isn't fully reconstructed does. Its bare levels, the dipole and the work may therefore be far from a real surface's, and so may the line-up where the crystals hardly bond.", "In the slab of BaSiF₆, the elements' potentials have shifted from the bulk's by amounts that differ by 0.28 eV, and their mean places its edges.", "The joined cell has next to no gap in r²SCAN, so the offsets depend on how the states there are filled."]}, "run_times": ["structure search with the learned potential PET-MAD and D3 (152 atoms): 814 s on 16 vCPUs (AMD EPYC).", "r²SCAN+rVV10 potentials and edges of a bulk crystal in our DFT code, 2 runs (8 atoms): 7 to 8 s each on 16 vCPUs (AMD EPYC, Intel Xeon).", "HSE06 band edges of a bulk crystal in our DFT code, 2 runs (8 atoms): 8 to 30 s each on 16 vCPUs (AMD EPYC, Intel Xeon).", "r²SCAN+rVV10 relaxation of a slab in our DFT code, 3 runs (72 to 152 atoms): 201 to 574 s each on 16 vCPUs (Intel Xeon).", "r²SCAN+rVV10 single point of a slab in our DFT code, 3 runs (72 to 152 atoms): 52 to 470 s each on 16 vCPUs (Intel Xeon)."]}